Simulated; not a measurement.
{"formula": "FrPt2Se3", "space_group": "R-3m", "property": "effective masses", "method": {"name": "r²SCAN+rVV10 without spin–orbit coupling or phonons, as the bare bands' conductivity masses, averaged over each edge's carriers at 300 K", "program": "The DFT code and BoltzTraP2 26.3.1", "known_error": "In our tests against HSE06 with spin–orbit coupling, r²SCAN's mean masses were 8% off for the electrons of 12 semiconductors and 13% off for the holes of nine, which were mostly too light."}, "notes": ["A carrier's mass is the harmonic mean over directions.", "The distance to the next band is the least at one k-point, among the states within 0.1 eV of the edge.", "Spin–orbit coupling on its heavy atoms can change the masses markedly.", "Coordinates of k are in the reciprocal axes of the conventional cell.", "The remaining notes are on the crystal's structure and ground state.", "Nearly all the compounds of Fr from which the hull is built are copies of like elements' compounds, so a missing competing phase is likelier than usual.", "The gap in r²SCAN+rVV10 is typically 20 to 30% too narrow, by our tests.", "With spin–orbit coupling a gap in r²SCAN+rVV10 is usually too narrow, so it needn't be nearer the real one than the gap without."], "structure": {"cell": {"a": 7.403, "c": 21.674}, "sites": [["Fr", "6c", 0, 0, 0.1999], ["Pt", "3a", 0, 0, 0], ["Pt", "9e", 0.5, 0, 0], ["Se", "18h", 0.1625, 0.8375, 0.6089]], "relaxed_in": "r²SCAN+rVV10", "starting_structure": "a guess, made by putting other elements into another crystal's structure, with its cell estimated from like compounds, by learned potentials and a fit to DFT's volumes"}, "values": {"electron_mass_mₑ": 0.43, "electron_masses_by_direction_mₑ": {"in the ab plane": 0.34, "along c": 0.89}, "electron_density_of_states_mass_mₑ": 1.0, "effective_density_of_conduction_states_at_300_K_per_cm3": 2.6e+19, "conduction_bottom_at": "zone-boundary point k = (0, 0.5, 1)", "distance_to_the_next_conduction_band_eV": 0.53, "hole_mass_mₑ": 1.9, "hole_masses_by_direction_mₑ": {"in the ab plane": 1.6, "along c": 3.3}, "hole_density_of_states_mass_mₑ": 7.6, "effective_density_of_valence_states_at_300_K_per_cm3": 5.3e+20, "valence_top_at": "zone-boundary point k = (0, 0.5, 1)", "distance_to_the_next_valence_band_eV": 0.03}, "ground_state": {"method": "r²SCAN+rVV10", "program": "dft", "energy_above_hull_meV_per_atom": 0, "magnetic_order": "none"}, "run_times": {"this_property": ["r²SCAN+rVV10 single point with band energies, 2 runs (12 atoms, 3×3×3 k-mesh): 43 s (bands at 1 k-point) and 52 s (bands at 28 k-points) on 4 vCPUs (Intel Xeon).", "r²SCAN+rVV10 single point with band energies, 5 runs (12 atoms, 3×3×3 k-mesh): from 41 s (bands at 166 k-points) to 64 s (bands at 320 k-points) on 16 vCPUs (Intel Xeon), summing to 4.3 min.", "BoltzTraP2, band interpolation and Boltzmann transport (12 atoms, 6 bands, 656 irreducible k-points): 16 s on 4 vCPUs (Intel Xeon).", "Together these used 77 vCPU-minutes."]}}